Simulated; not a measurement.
{"series": "Ordered monolayers: R = 12,12,12-trifluorododecyl; R–COOH → RCOO* + ½ H₂", "what_changes": "the face", "about": "These values are gathered from the members' own records, and the series may have further members that aren't given here. A pair of members is compared in the methods that have both. The methods disagree on it if two put it in opposite orders, each by more than any stated margin, and it's otherwise too close to tell if one is within that margin. Signs are counted likewise. A percentage is null where the mean size is within the margin. Agreement between methods doesn't show that they're right.", "quantities": [{"quantity": "the energy of the equation, per molecule, in eV", "methods_and_checks": ["Plane-wave PAW DFT in VASP 6.6.1, at 0 K with no vibrations. rev-vdW-DF2 relaxed the structures, and r²SCAN+rVV10, optB88-vdW and BEEF-vdW are single points on those. Each member's value is that of its density nearest to close packing, of up to three, leaving out any so crowded that a sparser layer is over 0.1 eV lower per molecule and lower even per area, and if possible any with an unbound molecule. Its note gives that density, which also moves its values. These calculations missed our marks against measured monolayers, as their changes of work function are off by 69 to 87%, mostly too negative, and their energies are unchecked. A second, harder search of 55 random layers found a packing over 0.1 eV lower for 3 of them, by up to 0.3 eV (16%). It moved their changes of work function, which depend strongly on the packing, by about 0.14 eV (12%) on average, and by up to 1.6 eV."], "members": [{"member": "bare Ag(111)", "note": "At 3.97 molecules per nm².", "rev-vdW-DF2": -1.21, "r²SCAN+rVV10": -1.45, "optB88-vdW": -1.76, "BEEF-vdW": -0.91}, {"member": "bare Al(111)", "note": "At 4.15 molecules per nm². This slab is thin: in single points with six more planes, three layers bound 0.05 to 0.14 eV (3 to 4%) more weakly, and their changes of work function were up to 0.1 eV (8%) more negative.", "rev-vdW-DF2": -2.76, "r²SCAN+rVV10": -2.78, "optB88-vdW": -3.33, "BEEF-vdW": -2.5}, {"member": "bare Au(111)", "note": "At 3.92 molecules per nm².", "rev-vdW-DF2": -0.65, "r²SCAN+rVV10": -0.75, "optB88-vdW": -1.15, "BEEF-vdW": -0.31}, {"member": "bare Co(0001)", "note": "At 3.81 molecules per nm².", "rev-vdW-DF2": -1.93, "r²SCAN+rVV10": -2.04, "optB88-vdW": -2.45, "BEEF-vdW": -1.53}, {"member": "bare Cu(100)", "note": "At 4.51 molecules per nm².", "rev-vdW-DF2": -1.86, "r²SCAN+rVV10": -2.16, "optB88-vdW": -2.41, "BEEF-vdW": -1.52}, {"member": "bare Cu(111)", "note": "At 4.55 molecules per nm².", "rev-vdW-DF2": -1.57, "r²SCAN+rVV10": -1.85, "optB88-vdW": -2.14, "BEEF-vdW": -1.12}, {"member": "bare Ir(111)", "note": "At 4.49 molecules per nm². ", "rev-vdW-DF2": -1.76, "r²SCAN+rVV10": -1.99, "optB88-vdW": -2.27, "BEEF-vdW": -1.22}, {"member": "bare Mo(110)", "note": "At 4.09 molecules per nm². A carboxylate has bent over, and binds through its carbon too, with two single C–O bonds. Its dipole is unlike the upright form's.", "rev-vdW-DF2": -3.32, "r²SCAN+rVV10": -3.48, "optB88-vdW": -3.79, "BEEF-vdW": -2.54}, {"member": "bare Ni(111)", "note": "At 3.85 molecules per nm².", "rev-vdW-DF2": -1.76, "r²SCAN+rVV10": -2.15, "optB88-vdW": -2.31, "BEEF-vdW": -1.29}, {"member": "bare NiAl(110)", "note": "At 4.33 molecules per nm².", "rev-vdW-DF2": -2.51, "r²SCAN+rVV10": -2.52, "optB88-vdW": -3.1, "BEEF-vdW": -2.23}, {"member": "bare Pt(111)", "note": "At 4.28 molecules per nm².", "rev-vdW-DF2": -1.21, "r²SCAN+rVV10": -1.41, "optB88-vdW": -1.7, "BEEF-vdW": -0.73}, {"member": "bare Rh(111)", "note": "At 4.02 molecules per nm².", "rev-vdW-DF2": -1.86, "r²SCAN+rVV10": -2.09, "optB88-vdW": -2.39, "BEEF-vdW": -1.48}, {"member": "bare Ru(0001)", "note": "At 3.97 molecules per nm².", "rev-vdW-DF2": -2.29, "r²SCAN+rVV10": -2.47, "optB88-vdW": -2.81, "BEEF-vdW": -1.9}, {"member": "bare RuAl(110)", "note": "At 3.99 molecules per nm².", "rev-vdW-DF2": -2.29, "r²SCAN+rVV10": -2.34, "optB88-vdW": -2.78, "BEEF-vdW": -1.97}, {"member": "bare Ta(110)", "note": "At 4.35 molecules per nm². A carboxylate has bent over, and binds through its carbon too, with two single C–O bonds. Its dipole is unlike the upright form's.", "rev-vdW-DF2": -4.3, "r²SCAN+rVV10": -4.73, "optB88-vdW": -4.73, "BEEF-vdW": -3.68}, {"member": "bare TiN(100)", "note": "At 4.48 molecules per nm².", "rev-vdW-DF2": -3.25, "r²SCAN+rVV10": -3.54, "optB88-vdW": -3.88, "BEEF-vdW": -2.88}, {"member": "bare W(110)", "note": "At 4.04 molecules per nm². A carboxylate has bent over, and binds through its carbon too, with two single C–O bonds. Its dipole is unlike the upright form's.", "rev-vdW-DF2": -3.1, "r²SCAN+rVV10": -3.28, "optB88-vdW": -3.57, "BEEF-vdW": -2.58}], "agreement": {"margin": 0.1, "all methods": {"on_each_member's_sign": {"agree": 17, "disagree": 0}, "on_each_pair's_order": {"agree": 118, "disagree": 1, "too_close_to_tell": 17}}, "r²SCAN+rVV10 against rev-vdW-DF2": {"on_each_member's_sign": {"agree": 17, "disagree": 0}, "on_each_pair's_order": {"agree": 122, "disagree": 1, "too_close_to_tell": 13}, "mean_difference": -0.2, "mean_absolute_difference_as_percent_of_the_mean_size": 9.0, "mean_absolute_difference_in_changes_between_members_as_percent_of_their_mean_size": 13.3}, "optB88-vdW against rev-vdW-DF2": {"on_each_member's_sign": {"agree": 17, "disagree": 0}, "on_each_pair's_order": {"agree": 125, "disagree": 0, "too_close_to_tell": 11}, "mean_difference": -0.526, "mean_absolute_difference_as_percent_of_the_mean_size": 23.8, "mean_absolute_difference_in_changes_between_members_as_percent_of_their_mean_size": 5.5}, "BEEF-vdW against rev-vdW-DF2": {"on_each_member's_sign": {"agree": 17, "disagree": 0}, "on_each_pair's_order": {"agree": 121, "disagree": 0, "too_close_to_tell": 15}, "mean_difference": 0.426, "mean_absolute_difference_as_percent_of_the_mean_size": 19.2, "mean_absolute_difference_in_changes_between_members_as_percent_of_their_mean_size": 14.2}}}, {"quantity": "the change of work function, in eV"}]}